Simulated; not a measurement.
{"formula": "Fr2ZrBr6", "space_group": "Fm-3m", "property": "band gap", "method": {"name": "HSE06, without phonons or spin–orbit coupling, but for the values that name the coupling", "program": "dft", "known_error": "In our tests on 150 semiconductors to which it gave 1 to 4 eV, HSE06 missed the measured gap by 0.3 eV on average, and was up to about 1 eV too narrow in ionic ones."}, "notes": ["The change that spin–orbit coupling makes to the gap is from HSE06 made self-consistent with it.", "In our tests on 16 gaps under 4 eV, HSE06 with the coupling was 0.2 eV narrower than measured on average, and it can be 1 eV narrower in an ionic crystal.", "The remaining notes are on the crystal's structure and ground state.", "Nearly all the compounds of Fr from which the hull is built are copies of like elements' compounds, so a missing competing phase is likelier than usual."], "structure": {"cell": {"a": 10.899}, "sites": [["Fr", "8c", 0.25, 0.25, 0.25], ["Zr", "4a", 0, 0, 0], ["Br", "24e", 0.2418, 0, 0]], "relaxed_in": "r²SCAN+rVV10", "starting_structure": "a guess, made by putting other elements into another crystal's structure, with its cell estimated from like compounds, by learned potentials and a fit to DFT's volumes"}, "values": {"band_gap_eV": 3.9, "gap_type": "indirect, but nearly direct", "valence_top_at": "Γ", "conduction_bottom_at": "X", "least_direct_gap_eV": 3.92, "least_direct_gap_at": "X", "band_gap_with_spin_orbit_eV": 3.79, "gap_type_with_spin_orbit": "indirect", "least_direct_gap_with_spin_orbit_eV": 3.83}, "ground_state": {"method": "r²SCAN+rVV10", "program": "dft", "energy_above_hull_meV_per_atom": 0, "band_gap_eV": 3.14, "band_gap_with_spin_orbit_eV": 3.05, "magnetic_order": "none"}, "run_times": {"this_property": ["HSE06 single point with band energies (9 atoms, 16 k-points, bands at 2 k-points): 10 s on 16 vCPUs (Intel Xeon).", "HSE06 single point (9 atoms, 16 k-points): 9 s on 16 vCPUs (Intel Xeon).", "HSE06+SOC single point (9 atoms, 16 k-points): 1.9 min on 32 vCPUs (Intel Xeon).", "Together these used 64 vCPU-minutes."]}}